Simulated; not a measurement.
{"series": "Wet etching by HF with H₃O⁺, with 3 further water molecules: Si–OSi(OH)₃, with OH or F on the centre", "what_changes": "the number of F groups on the centre", "about": "These values are gathered from the members' own records, and the series may have further members that aren't given here. A pair of members is compared in the methods that have both. The methods disagree on it if two put it in opposite orders, each by more than any stated margin, and it's otherwise too close to tell if one is within that margin. Signs are counted likewise. A percentage is null where the mean size is within the margin. Agreement between methods doesn't show that they're right.", "quantities": [{"quantity": "the free-energy barrier at 25 °C, in kJ/mol, as the largest rise from the separate reactants, their complex or an intermediate", "methods_and_checks": ["Each cluster is a free molecule, whose name gives the bond that breaks after a dash, or as atoms 1 and 2 of its SMILES, and one step's rate isn't a film's etch rate. The functionals' values are def2-TZVPD single points by PySCF 2.15.1, in SMD water unless another continuum is named, on B3LYP-D4's structures, which a learned potential proposed, and with B3LYP-D4's vibrations. Any CCSD(T) is Psi4 1.11's DLPNO, with MP2's correction to the basis limit and ωB97M-V's solvation. The separate reactants are the cluster alone, and the etchant with its waters, each at 1 mol/L but for water, which is pure. Every method's barrier is along the path whose top is the lowest found by ωB97M-V, though it may start from a minimum beside that path, and every method's highest free energy is on that same path, which needn't be the lowest by the other methods. These calculations missed their check against measurements. ωB97M-V's barriers are 13 kJ/mol (17%) off on average for molecules in water, and order 49 of 53 clearly different pairs rightly, but its differences are about as far off as the measured ones are large. Against films' etch rates it's 27 kJ/mol (30%) off for Si, Ge and their compounds, and 44 (54%) too low for metals' oxides. It orders only 24 of 35 clear pairs of films rightly, and wrongly makes nitride faster than silica in dilute HF, and Ge slower than Si in H₂O₂.", "The etchant's parts start together, and the cost of bringing them together from a dilute bath is left out."], "members": [{"member": "Si(OH)₃–OSi(OH)₃", "note": "Associative. Its zero leaves out the coming together of HF and H₃O⁺ from a dilute bath, whose free energy is +21 kJ/mol by ωB97M-V at 1 mol/L, from three waters round each.", "ωB97M-V": 58.0, "PBE0-D3(BJ)": 58.3, "r²SCAN-D4": 52.3, "LC-ωPBE-D3(BJ)": 63.3, "CCSD(T)": 66.4, "ωB97M-V in C-PCM": 54.9}, {"member": "Si(OH)₂F–OSi(OH)₃", "note": "Associative. Its zero leaves out the coming together of HF and H₃O⁺ from a dilute bath, whose free energy is +21 kJ/mol by ωB97M-V at 1 mol/L, from three waters round each.", "ωB97M-V": 39.5, "PBE0-D3(BJ)": 39.6, "r²SCAN-D4": 35.7, "LC-ωPBE-D3(BJ)": 44.5, "CCSD(T)": 47.9, "ωB97M-V in C-PCM": 43.6}, {"member": "Si(OH)F₂–OSi(OH)₃", "note": "Associative. Its zero leaves out the coming together of HF and H₃O⁺ from a dilute bath, whose free energy is +21 kJ/mol by ωB97M-V at 1 mol/L, from three waters round each.", "ωB97M-V": 36.5, "ωB97M-V in C-PCM": 46.8}, {"member": "SiF₃–OSi(OH)₃", "note": "Associative. Its zero leaves out the coming together of HF and H₃O⁺ from a dilute bath, whose free energy is +21 kJ/mol by ωB97M-V at 1 mol/L, from three waters round each.", "ωB97M-V": 38.9, "PBE0-D3(BJ)": 47.1, "r²SCAN-D4": 39.4, "LC-ωPBE-D3(BJ)": 44.4, "CCSD(T)": 50.3, "ωB97M-V in C-PCM": 57.9}]}, {"quantity": "the path's highest free energy above the separate reactants at 25 °C, in kJ/mol", "methods_and_checks": ["Each cluster is a free molecule, whose name gives the bond that breaks after a dash, or as atoms 1 and 2 of its SMILES, and one step's rate isn't a film's etch rate. The functionals' values are def2-TZVPD single points by PySCF 2.15.1, in SMD water unless another continuum is named, on B3LYP-D4's structures, which a learned potential proposed, and with B3LYP-D4's vibrations. Any CCSD(T) is Psi4 1.11's DLPNO, with MP2's correction to the basis limit and ωB97M-V's solvation. The separate reactants are the cluster alone, and the etchant with its waters, each at 1 mol/L but for water, which is pure. Every method's barrier is along the path whose top is the lowest found by ωB97M-V, though it may start from a minimum beside that path, and every method's highest free energy is on that same path, which needn't be the lowest by the other methods. These calculations missed their check against measurements. ωB97M-V's barriers are 13 kJ/mol (17%) off on average for molecules in water, and order 49 of 53 clearly different pairs rightly, but its differences are about as far off as the measured ones are large. Against films' etch rates it's 27 kJ/mol (30%) off for Si, Ge and their compounds, and 44 (54%) too low for metals' oxides. It orders only 24 of 35 clear pairs of films rightly, and wrongly makes nitride faster than silica in dilute HF, and Ge slower than Si in H₂O₂.", "The etchant's parts start together, and the cost of bringing them together from a dilute bath is left out."], "members": [{"member": "Si(OH)₃–OSi(OH)₃", "ωB97M-V": 58.0, "PBE0-D3(BJ)": 58.3, "r²SCAN-D4": 52.3, "LC-ωPBE-D3(BJ)": 63.3, "CCSD(T)": 66.4, "ωB97M-V in C-PCM": 54.9}, {"member": "Si(OH)₂F–OSi(OH)₃", "ωB97M-V": 39.5, "PBE0-D3(BJ)": 39.6, "r²SCAN-D4": 35.7, "LC-ωPBE-D3(BJ)": 44.5, "CCSD(T)": 47.9, "ωB97M-V in C-PCM": 43.6}, {"member": "Si(OH)F₂–OSi(OH)₃", "ωB97M-V": 36.5, "ωB97M-V in C-PCM": 46.8}, {"member": "SiF₃–OSi(OH)₃", "ωB97M-V": 38.9, "PBE0-D3(BJ)": 47.1, "r²SCAN-D4": 39.4, "LC-ωPBE-D3(BJ)": 44.4, "CCSD(T)": 50.3, "ωB97M-V in C-PCM": 57.9}]}]}